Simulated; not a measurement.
{"formula": "Ta3Mn3C", "space_group": "I4_1md", "property": "Bader charges", "method": {"name": "r²SCAN, with Bader's analysis of the density", "program": "our DFT code", "known_error": "In our tests on over 100 crystals, our DFT code's and VASP's mean charges of an element differed by 0.01 e in the median, and by about 0.3 e at most, in perchlorates, where our DFT code's match a calculation with all the electrons."}, "notes": ["Sites are numbered by element in the order of the structure's list, and are given only where an element's atoms differ by 0.05 e or more.", "A Bader charge is not an oxidation state: in a salt it's usually smaller, and in an alloy it also counts how the atoms share the space.", "Our own script averages the atoms' charges, and gives any maximum of the density on a bond between two like atoms of a non-metal or metalloid to those atoms.", "Electrons between the atoms, as in an electride, count as an atom's unless the density has a maximum there.", "The values leave out spin–orbit coupling.", "The remaining notes are on the crystal's structure and ground state.", "r²SCAN can give a metal moments that are too large, or that the real one lacks, and can choose the wrong order.", "r²SCAN's large moments on Mn made several metals' volumes over 5% too large in our tests."], "structure": {"cell": {"a": 8.214, "c": 11.606}, "sites": [["Ta", "4a", 0, 0, 0], ["Ta", "4a", 0, 0, 0.3807], ["Ta", "16c", 0.1865, 0.1884, 0.1801], ["Mn", "8b", 0, 0.1675, 0.5961], ["Mn", "8b", 0, 0.2388, 0.8114], ["Mn", "8b", 0, 0.3414, 0.0049], ["C", "8b", 0, 0.2466, 0.3063]], "relaxed_in": "r²SCAN", "starting_structure": "a guess, made by putting other elements into a known structure and scaling its cell"}, "values": {"mean_charges_e": {"Ta": 1.01, "Mn": -0.3, "C": -2.11}, "charges_of_unlike_sites_e": {"Ta1": 0.93, "Ta2": 1.03, "Ta3": 1.02, "Mn1": -0.35, "Mn2": -0.28, "Mn3": -0.28}, "mean_basin_volumes_Å3": {"Ta": 15.1, "Mn": 13.8, "C": 11.3}}, "ground_state": {"method": "r²SCAN", "program": "our DFT code", "energy_above_hull_meV_per_atom": 20, "magnetic_order": "ferrimagnetic"}, "notes_on_the_results": {"notes": ["The remaining notes are on the crystal's structure and ground state.", "The crystal's relaxation began in space group Fd-3m with 28 atoms in the primitive cell, and didn't keep that symmetry."]}, "run_times": {"this_property": ["Our DFT code, r²SCAN single point with Bader charges (28 atoms, 6×6×6 k-mesh, spin-polarised): 4.5 min on 16 vCPUs (Intel Xeon)."]}}